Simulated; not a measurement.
{"material": "amorphous Si₅₈Y₄₂ oxynitride with 37% N", "family": "silicate, aluminate and oxynitride glasses", "design": {"Al": 0, "Mg": 0, "Sr": 0, "La": 0, "Y": 42, "Sc": 0, "Ta": 0, "Ti": 0, "nitrogen": 37}, "nominal_atomic_percent": {"Si": 23.1, "Y": 16.73, "O": 37.91, "N": 22.26}, "method": "One small cell of this glass, which a learned potential quenched from the melt. r²SCAN in the DFT code relaxed the atoms without spin, in a cell whose volume the potential had set, and HSE06 was run on the result. A gap lies between a cell's highest filled and lowest empty levels at Γ, so tail and defect states count. The formation energy is from the elements' crystals and O₂ and N₂ molecules, with no correction. The quench is many orders of magnitude faster than any real melt's, and the glass has no hydrogen or pores, so a deposited film may be denser or lighter. This composition may crystallise, unmix or lose nitrogen when it is really melted.", "check_against_measurements": "None of these values has been checked against measurements.", "atoms_in_the_cell": {"N": 17, "O": 30, "Si": 18, "Y": 13}, "shows_crystalline_order": false, "formation_energy_ev_per_atom": -2.56, "r2scan_gap_ev": 3.582, "hse06_gap_ev": 4.483, "relaxation": {"converged": true, "steps": 7, "energy_change_ev": -0.142, "largest_force_left_ev_per_angstrom": 0.019}, "structure_from_the_learned_potential": {"cubic_cell_side_angstrom": 10.033, "positions_angstrom": {"N": [[7.145, 9.237, 2.362], [8.959, 0.749, 0.602], [10.009, 9.922, 2.73], [0.054, 1.827, 8.282], [2.096, 0.169, 7.401], [0.019, 4.753, 7.463], [2.232, 7.484, 2.806], [4.42, 4.479, 5.978], [1.751, 9.77, 0.438], [1.902, 4.738, 3.596], [4.041, 7.519, 4.764], [7.161, 4.159, 6.77], [4.092, 10.001, 3.462], [8.27, 1.882, 3.254], [0.07, 1.025, 5.402], [7.305, 2.224, 8.742], [5.687, 6.546, 6.746]], "O": [[6.557, 8.405, 9.59], [0.384, 7.609, 7.716], [4.227, 3.137, 3.131], [9.363, 8.52, 4.902], [0.981, 5.926, 9.717], [1.257, 6.636, 5.267], [9.251, 3.603, 5.061], [6.345, 5.115, 4.127], [2.876, 5.963, 7.568], [7.49, 1.736, 5.839], [4.774, 9.25, 6.662], [7.082, 6.6, 1.591], [8.401, 6.091, 5.659], [1.149, 2.146, 1.523], [2.053, 2.491, 6.394], [9.164, 3.993, 0.687], [3.906, 5.821, 1.097], [5.751, 3.974, 0.902], [1.946, 9.372, 4.72], [8.426, 6.406, 8.717], [3.13, 3.529, 0.102], [8.091, 9.898, 8.055], [9.778, 6.106, 2.998], [6.772, 8.311, 5.206], [3.883, 0.902, 9.456], [5.312, 1.87, 7.035], [4.967, 8.411, 1.57], [5.614, 1.18, 1.668], [5.003, 4.965, 8.792], [3.283, 8.415, 8.841]], "Si": [[2.644, 9.94, 9.015], [3.139, 8.567, 3.776], [4.372, 4.554, 0.225], [6.806, 2.499, 7.14], [10.028, 6.204, 8.438], [4.407, 5.531, 7.36], [1.239, 6.342, 3.655], [0.552, 0.586, 1.227], [8.659, 1.151, 8.934], [5.437, 9.779, 2.438], [5.312, 7.952, 5.793], [6.544, 8.013, 1.088], [8.403, 0.44, 2.243], [0.318, 9.669, 4.395], [8.774, 1.971, 4.901], [0.954, 1.352, 6.94], [6.037, 5.068, 5.752], [8.781, 4.67, 6.311]], "Y": [[4.013, 5.427, 3.338], [2.423, 7.408, 0.558], [0.912, 3.585, 9.486], [5.746, 0.119, 8.592], [3.414, 1.771, 1.523], [7.957, 7.135, 3.673], [10.015, 3.83, 2.683], [8.31, 8.034, 6.944], [1.982, 4.588, 5.92], [3.761, 1.138, 5.741], [2.316, 7.998, 6.729], [7.435, 4.576, 9.53], [6.293, 3.05, 2.775]]}}, "structure_relaxed_by_dft": {"cubic_cell_side_angstrom": 10.033, "positions_angstrom": {"N": [[7.154, 9.242, 2.362], [8.962, 0.766, 0.616], [10.026, 9.924, 2.727], [0.072, 1.826, 8.3], [2.1, 0.157, 7.408], [0.03, 4.742, 7.472], [2.264, 7.455, 2.831], [4.43, 4.511, 5.961], [1.757, 9.788, 0.44], [1.882, 4.724, 3.588], [4.031, 7.511, 4.809], [7.167, 4.149, 6.756], [4.089, 10.006, 3.487], [8.264, 1.877, 3.269], [0.067, 1.015, 5.416], [7.313, 2.219, 8.734], [5.735, 6.563, 6.742]], "O": [[6.57, 8.416, 9.592], [0.339, 7.603, 7.716], [4.255, 3.19, 3.045], [9.367, 8.516, 4.905], [0.942, 5.919, 9.709], [1.261, 6.601, 5.267], [9.26, 3.587, 5.08], [6.352, 5.12, 4.116], [2.888, 5.977, 7.556], [7.512, 1.707, 5.875], [4.82, 9.252, 6.71], [7.049, 6.612, 1.618], [8.418, 6.085, 5.653], [1.151, 2.159, 1.527], [2.04, 2.469, 6.386], [9.135, 3.981, 0.685], [3.874, 5.817, 1.062], [5.753, 3.984, 0.837], [1.944, 9.352, 4.732], [8.4, 6.387, 8.692], [3.141, 3.522, 0.052], [8.138, 9.892, 8.073], [9.779, 6.111, 2.986], [6.756, 8.336, 5.171], [3.899, 0.861, 9.458], [5.303, 1.9, 7.035], [4.97, 8.445, 1.58], [5.618, 1.188, 1.7], [5.015, 4.998, 8.772], [3.237, 8.382, 8.854]], "Si": [[2.654, 9.912, 9.023], [3.151, 8.559, 3.802], [4.367, 4.566, 0.185], [6.805, 2.495, 7.133], [9.999, 6.198, 8.431], [4.421, 5.561, 7.337], [1.231, 6.327, 3.661], [0.559, 0.593, 1.227], [8.67, 1.153, 8.942], [5.447, 9.782, 2.466], [5.321, 7.965, 5.798], [6.535, 8.026, 1.088], [8.41, 0.436, 2.25], [0.321, 9.668, 4.398], [8.771, 1.955, 4.907], [0.953, 1.34, 6.95], [6.051, 5.078, 5.744], [8.793, 4.672, 6.317]], "Y": [[3.988, 5.481, 3.323], [2.363, 7.397, 0.565], [0.893, 3.58, 9.482], [5.787, 0.146, 8.625], [3.422, 1.777, 1.493], [7.961, 7.155, 3.674], [10.012, 3.816, 2.705], [8.242, 8.015, 6.973], [2.011, 4.573, 5.911], [3.75, 1.09, 5.809], [2.264, 7.979, 6.735], [7.433, 4.567, 9.481], [6.297, 3.107, 2.719]]}}, "run_times": ["a learned potential's quench at 7 K/ps in LAMMPS, 4 melts to a run, 4 runs (399 to 402 atoms): 2,949 to 3,337 s each on 4 vCPUs (AMD EPYC, Intel Xeon).", "a learned potential's quench of 6 small cells in LAMMPS (78 atoms): 191 s on 4 vCPUs (AMD EPYC).", "r²SCAN relaxation, 6 runs (78 to 83 atoms): 16 to 39 s each on 16 vCPUs (AMD EPYC, Intel Xeon).", "r²SCAN single point, 6 runs (78 to 83 atoms): 5 to 14 s each on 16 vCPUs (AMD EPYC, Intel Xeon).", "HSE06 single point, 6 runs (78 to 83 atoms): 14 to 22 s each on 16 vCPUs (AMD EPYC, Intel Xeon)."]}